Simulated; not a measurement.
{"formula": "Ca2MgRh3", "space_group": "P6_3/mmc", "property": "Bader charges", "method": {"name": "r²SCAN, with Bader's analysis of the density", "program": "our DFT code", "known_error": "In our tests on over 100 crystals, our DFT code's and VASP's mean charges of an element differed by 0.01 e in the median, and by about 0.3 e at most, in perchlorates, where our DFT code's match a calculation with all the electrons."}, "notes": ["A Bader charge is not an oxidation state: in a salt it's usually smaller, and in an alloy it also counts how the atoms share the space.", "Our own script averages the atoms' charges, and gives any maximum of the density on a bond between two like atoms of a non-metal or metalloid to those atoms.", "Electrons between the atoms, as in an electride, count as an atom's unless the density has a maximum there."], "structure": {"cell": {"a": 5.521, "c": 8.409}, "sites": [["Ca", "4f", "1/3", "2/3", 0.0684], ["Mg", "2a", 0, 0, 0], ["Rh", "6h", 0.8273, 0.6546, 0.25]], "relaxed_in": "r²SCAN", "starting_structure": "a guess, made by putting other elements into another crystal's structure, and relaxing or resizing it with learned potentials"}, "values": {"mean_charges_e": {"Ca": 1.3, "Mg": 1.48, "Rh": -1.36}, "mean_basin_volumes_Å3": {"Ca": 13.3, "Mg": 6.3, "Rh": 26.0}}, "ground_state": {"method": "r²SCAN", "program": "our DFT code", "energy_above_hull_meV_per_atom": 5, "magnetic_order": "none"}, "run_times": {"this_property": ["Our DFT code, r²SCAN single point with Bader charges (12 atoms, 486 k-points): 26 s on 4 vCPUs (AMD EPYC)."]}}